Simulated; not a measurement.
{"series": "Pairs of W on a site of Hf with a defect on a site of Hf in polar Hf0.5Zr0.5O2 with its cations ordered, at the charge -1", "what_changes": "the partner", "about": "These values are gathered from the members' own records, and the series may have further members that aren't given here. A pair of members is compared in the methods that have both. The methods disagree on it if two put it in opposite orders, each by more than any stated margin, and it's otherwise too close to tell if one is within that margin. Signs are counted likewise. A percentage is null where the mean size is within the margin. Agreement between methods doesn't show that they're right.", "quantities": [{"quantity": "the relaxation volume with the Fermi level tied to the valence band's edge, in Å³", "methods_and_checks": ["Plane-wave PAW DFT, from supercells' stresses, with each method on its own lattice. Against measurements, and as a share of their mean size, HSE06 missed the volumes of 12 dopants in Si, Ge, GaAs and diamond by 20% on average, the pressure shifts of 16 levels in Si, Ge, GaAs and InP by 19%, and the traceless dipoles of 6 defects in Si and diamond by 26%, with every clear sign right. Most of those levels' shifts are largely the band's own. No other host was checked, and so no oxide or nitride."], "members": [{"member": "Al on a site of Hf", "HSE06": -5.2, "DD-r²SCAN": -5.0, "r²SCAN": -4.8}, {"member": "Ga on a site of Hf", "HSE06": -3.2, "DD-r²SCAN": -3.1, "r²SCAN": -2.9}, {"member": "La on a site of Hf", "HSE06": 11.9, "DD-r²SCAN": 12.5, "r²SCAN": 12.6}, {"member": "Mg on a site of Hf", "HSE06": -3.0, "DD-r²SCAN": -2.9, "r²SCAN": -2.6}, {"member": "Sc on a site of Hf", "HSE06": -1.9, "DD-r²SCAN": -1.5, "r²SCAN": -1.5}, {"member": "Sr on a site of Hf", "HSE06": 9.9, "DD-r²SCAN": 10.1, "r²SCAN": 10.6}, {"member": "Y on a site of Hf", "HSE06": 4.5, "DD-r²SCAN": 5.1, "r²SCAN": 5.2}], "agreement": {"margin": 0.7, "all methods": {"on_each_member's_sign": {"agree": 7, "disagree": 0}, "on_each_pair's_order": {"agree": 20, "disagree": 0, "too_close_to_tell": 1}}, "DD-r²SCAN against HSE06": {"on_each_member's_sign": {"agree": 7, "disagree": 0}, "on_each_pair's_order": {"agree": 20, "disagree": 0, "too_close_to_tell": 1}, "mean_difference": 0.314, "mean_absolute_difference_as_percent_of_the_mean_size": 5.6, "mean_absolute_difference_in_changes_between_members_as_percent_of_their_mean_size": 3.2}, "r²SCAN against HSE06": {"on_each_member's_sign": {"agree": 7, "disagree": 0}, "on_each_pair's_order": {"agree": 20, "disagree": 0, "too_close_to_tell": 1}, "mean_difference": 0.514, "mean_absolute_difference_as_percent_of_the_mean_size": 9.1, "mean_absolute_difference_in_changes_between_members_as_percent_of_their_mean_size": 2.5}}}]}